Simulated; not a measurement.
{"material": "Fm-3m NbC(100) on Pnma BiCuS₂(001)", "family": "metals on semiconductors and insulators", "design": {"substrate": "BiCuS2", "film": "NbC", "fit": 1}, "method": "One abrupt interface between two stoichiometric slabs in vacuum, at 0 K, with the film strained to the substrate. Indices are on the axes of each space group's standard setting. Each crystal was relaxed beforehand in r²SCAN+rVV10 in VASP. The learned potential PET-MAD ranked its faces and endings, and with D3 chose the arrangement, and but for magnetic metals and some other magnets set the film's thinning and inner displacements and each slab's far face, which DFT holds as they are. r²SCAN+rVV10 in our DFT code (PAW, 480 eV, dipole correction) relaxed up to 6 Å on each side of the interface, and the same atoms of each slab alone, for up to three pairs of endings. The values are those of the pair with the highest work of separation less the cost of its two cuts, which is the potential's less what the bare slabs gain in DFT. Band edges are those of the unstrained bulk crystals in HSE06, plus any spin–orbit shift, lined up by the atoms' potentials in each slab's middle, and followed to the interface along any field there. The spin–orbit shifts of BiCuS₂ are HSE06's own, on that build. They're how far the whole zone's edges move, against the mean potential, when the coupling is turned on.", "check_against_measurements": {"summary": "The barriers were compared with published measurements on 249 pairs, whatever face was measured and with a pair's two barriers related by its measured gap, and were 0.45 eV off for electrons and 0.53 for holes (root mean square), with the largest misses on wide gaps. Their differences between two substrates under one metal beat predicting none, though for electrons only narrowly without the gaps of over 5 eV, but those between two metals on one substrate didn't: they were 0.44 eV off against 0.38, though 70% of those measured at 0.2 eV or more had the right sign. The works were compared with those of 62 pairs, mostly from liquid drops on ceramics or glass and then raised by 28% (the median by which the solid metals' calculated surface energies exceed their liquids' measured surface tensions), and were 0.76 J/m² too high on average, most of all on nitrides, SiC and diamond, and their differences were worse than predicting none (1.04 against 0.54 J/m²). The dipole is unchecked. Where two metals' barriers were calculated to differ by 0.65 eV or more, the measured difference was typically a third of that, so a ranking of metals is the calculation's, and may not hold in real contacts. The 25 electron barriers that were calculated at 0.6 eV or less, with 1.5 eV or more for holes, were 0.5 eV too low on average. About a fifth of the library was added after this comparison: most of its magnets, ordered alloys and semimetals, every crystal of over 24 atoms, and those with Pr, Nd or a noble gas. Eleven electron barriers with those metals, seven of them Cr's, were then 0.77 eV off, or 0.43 without Cr on BN, which was 2.2 eV too low. Three more were stopped unfinished.", "properties": {"electron barrier": {"bar": "missed, with an error in a change of substrate of 0.63 eV, against a bar of 0.40 and 1.31 for predicting no change", "least_change_taken_as_resolved": "0.65 eV"}, "hole barrier": {"bar": "missed, with an error in a change of substrate of 0.80 eV, against a bar of 0.40 and 1.71 for predicting no change", "least_change_taken_as_resolved": "0.8 eV"}}, "failed": {"a barrier's change between two metals on one substrate": "an error of 0.44 eV, against a bar of 0.40 and 0.38 for predicting no change", "work of separation": "an error in a change of 1.04 J/m², against a bar of 0.45 and 0.54 for predicting no change"}}, "known_limit": "Against measurements of liquid metals on crystals with a gap, this method's works of separation did worse than predicting no change. They are those of ideal, clean faces, and can be many times the measured ones, above all on diamond, SiC and nitrides.", "warnings": ["Nothing tests how far the two crystals would react in time, or whether this interface could be grown. Other faces, endings or oxygen contents can give very different values."], "caution": "Some of these results are doubtful; see the notes after them.", "substrate": {"formula": "BiCuS2", "space_group": "Pnma", "lattice_lengths_A": [6.179, 3.892, 14.384], "face": "(001)", "cells_in_the_ending": 1, "outer_planes_before_relaxing": "CuS, S at 1.2 Å, Bi at 1.7 Å", "on_the_relaxed_bare_face": "each element's outermost atom lies at a depth of 0.0 Å for S, 0.7 Å for Cu and 1.7 Å for Bi", "hse06_gap_eV": 1.08, "r2scan_rvv10_gap_without_spin_orbit_coupling_eV": 0.73, "spin_orbit_coupling_included": true, "bare_ionisation_energy_eV": 6.01, "bare_electron_affinity_eV": 4.93}, "film": {"formula": "NbC", "space_group": "Fm-3m", "lattice_lengths_A": [4.475, 4.475, 4.475], "face": "(100)", "cells_in_the_ending": 1, "outer_planes_before_relaxing": "NbC, NbC at 2.2 Å", "on_the_relaxed_bare_face": "each element's outermost atom lies at a depth of 0.0 Å for C and 0.2 Å for Nb", "note": "The lattice lengths are the unstrained crystal's, and the bare levels the strained film's.", "bare_work_function_eV": 3.75}, "fit": "7 cells of NbC(100) on 3 of BiCuS₂(001), with [01-3] along [1-10], in 72.1 Å² and 180 atoms; the film is strained by +4.1% and −1.1% in the plane and −0.3% along its normal", "values": {"electron_barrier_eV": null, "hole_barrier_eV": null, "work_of_separation_J_per_m2": 1.12, "shortest_distance_across_A": 1.96, "interface_dipole_eV": null}, "standard_errors": {"electron_barrier_eV": null, "hole_barrier_eV": null, "interface_dipole_eV": null}, "definitions": {"electron_barrier_eV": "The substrate's conduction edge less the Fermi level.", "hole_barrier_eV": "The Fermi level less the substrate's valence edge.", "work_of_separation_J_per_m2": "The energy to part the interface into two relaxed slabs, with the film still strained.", "shortest_distance_across_A": "The shortest distance between an atom of the substrate and one of the film.", "interface_dipole_eV": "How far joining raises the film's levels against the substrate's, from where a common vacuum level puts them.", "standard_errors": "Rough allowances for tied endings, a field in a slab, charge in r²SCAN's bands or a semimetal's gap on the k-mesh. They aren't statistical, and leave out the method's own error."}, "search": ["the learned potential PET-MAD, with D3's dispersion, relaxed 32 placings, and has a work of separation of 1.22 J/m² for this one", "BiCuS₂ ends, before relaxing and in one cell of its face, in CuS, S at 1.2 Å, Bi at 1.7 Å", "NbC ends, before relaxing and in one cell of its face, in NbC, NbC at 2.2 Å"], "other_endings": [], "bonding": "shortest distance across 1.96 Å (C–Cu, the film's atom first); contacts within 1.17 times their covalent radii and 0.7 Å of both atoms' shortest: C–Cu 4.2 per nm² at 1.96–2.01 Å, Nb–S 5.5 per nm² at 2.63–3.13 Å", "structure": {"cell_A": [[3.892, 6.179, 0.0], [-7.784, 6.179, 0.0], [0.0, 0.0, 53.76]], "symbols": "S Cu S Bi Bi S Cu S S Cu S Bi Bi S Cu S S Cu S Bi Bi S Cu S S Cu S Bi Bi S Cu S S Cu S Bi Bi S Cu S S Cu S Bi Bi S Cu S S Cu S Bi Bi S Cu S S Cu S Bi Bi S Cu S S Cu S Bi Bi S Cu S S Cu S Bi Bi S Cu S S Cu S Bi Bi S Cu S S Cu S Bi Bi S Cu S Nb C Nb C Nb C Nb C Nb C Nb C Nb C Nb C Nb C Nb C Nb C Nb C Nb C Nb C Nb C Nb C Nb C Nb C Nb C Nb C Nb C Nb C Nb C Nb C Nb C Nb C Nb C Nb C Nb C Nb C Nb C Nb C Nb C Nb C Nb C Nb C Nb C Nb C Nb C Nb C Nb C Nb C", "substrate_atoms": 96, "positions_from_the_learned_potential_A": [[-4.86, 5.33, 6.73], [-0.97, 7.44, 7.42], [-2.92, 8.42, 7.9], [-2.92, 10.94, 8.43], [-0.98, 7.65, 10.41], [-4.86, 3.98, 10.88], [-2.92, 10.84, 11.94], [-2.92, 6.93, 12.06], [-2.92, 10.02, 14.07], [-2.92, 7.75, 14.19], [-0.97, 7.03, 15.24], [-4.86, 4.52, 15.77], [-2.92, 7.84, 17.55], [-2.92, 11.5, 18.08], [-4.86, 4.61, 19.13], [-0.97, 8.51, 19.25], [-4.86, 5.42, 21.27], [-0.97, 7.7, 21.38], [-2.92, 8.41, 22.43], [-2.92, 10.93, 22.96], [-0.97, 7.61, 24.74], [-4.86, 3.94, 25.28], [-2.92, 10.84, 26.33], [-2.92, 6.93, 26.44], [-2.92, 10.02, 28.46], [-2.92, 7.75, 28.57], [-0.98, 7.0, 29.55], [-4.88, 4.49, 30.13], [-2.91, 7.86, 31.8], [-6.89, 5.51, 32.8], [-4.79, 5.01, 33.84], [-1.03, 8.84, 33.33], [2.92, 5.33, 6.73], [-4.86, 7.44, 7.42], [0.98, 2.24, 7.9], [0.97, 4.76, 8.43], [-4.87, 7.65, 10.41], [-4.86, 10.16, 10.88], [0.97, 4.66, 11.94], [-6.81, 6.93, 12.06], [0.97, 3.84, 14.07], [0.97, 1.57, 14.19], [-4.86, 7.03, 15.24], [-4.86, 10.7, 15.77], [0.97, 1.66, 17.55], [0.97, 5.32, 18.08], [-4.86, 10.79, 19.13], [-4.86, 8.51, 19.25], [2.92, 5.42, 21.27], [-4.86, 7.7, 21.38], [0.97, 2.24, 22.43], [0.97, 4.75, 22.96], [-4.86, 7.61, 24.74], [-4.86, 10.12, 25.28], [0.97, 4.66, 26.33], [-6.81, 6.93, 26.44], [0.97, 3.84, 28.46], [0.97, 1.57, 28.57], [-4.87, 6.99, 29.57], [-4.87, 10.68, 30.18], [-6.69, 7.87, 31.78], [1.01, 5.47, 32.45], [2.76, 5.84, 33.88], [-4.8, 8.58, 33.46], [-0.97, 5.33, 6.73], [-0.97, 1.26, 7.42], [0.98, 8.42, 7.9], [-2.92, 4.76, 8.43], [-0.98, 1.47, 10.41], [-0.97, 3.98, 10.88], [-2.92, 4.66, 11.94], [0.97, 6.93, 12.06], [-2.92, 3.84, 14.07], [0.97, 7.75, 14.19], [-0.97, 0.85, 15.24], [-0.97, 4.52, 15.77], [0.97, 7.84, 17.55], [-2.92, 5.32, 18.08], [-0.97, 4.61, 19.13], [-0.97, 2.34, 19.25], [-0.97, 5.42, 21.27], [-0.97, 1.52, 21.38], [0.97, 8.41, 22.43], [-2.92, 4.75, 22.96], [-0.97, 1.43, 24.74], [-0.97, 3.94, 25.28], [-2.92, 4.66, 26.33], [0.97, 6.93, 26.44], [-2.92, 3.84, 28.46], [0.97, 7.75, 28.57], [-0.97, 0.84, 29.61], [-0.97, 4.5, 30.17], [0.93, 7.95, 31.67], [-2.76, 5.4, 32.71], [-0.71, 4.79, 33.84], [-0.95, 2.46, 33.3], [-6.47, 7.95, 46.83], [-7.03, 5.74, 47.03], [-7.03, 5.74, 44.72], [-6.47, 7.95, 44.78], [-6.48, 7.95, 42.53], [-7.03, 5.74, 42.53], [-7.04, 5.75, 40.26], [-6.48, 7.95, 40.31], [-6.49, 7.94, 38.09], [-7.02, 5.74, 38.02], [-7.0, 5.75, 35.92], [-6.51, 7.95, 35.84], [-0.36, 4.42, 46.83], [-0.91, 2.21, 47.03], [-0.91, 2.21, 44.72], [-0.36, 4.42, 44.78], [-0.36, 4.42, 42.53], [-0.92, 2.21, 42.53], [-0.91, 2.22, 40.27], [-0.36, 4.42, 40.29], [-0.38, 4.38, 38.06], [-0.92, 2.21, 38.05], [-0.94, 2.21, 35.91], [-0.35, 4.44, 35.76], [2.42, 6.19, 46.83], [1.87, 3.98, 47.03], [1.86, 3.98, 44.72], [2.42, 6.18, 44.78], [2.42, 6.18, 42.53], [1.86, 3.98, 42.53], [1.86, 3.98, 40.26], [2.41, 6.18, 40.29], [2.46, 6.21, 38.06], [1.87, 3.98, 38.03], [1.88, 3.94, 35.98], [2.4, 6.17, 35.76], [-2.03, 7.07, 46.83], [-2.58, 4.86, 47.03], [-2.58, 4.86, 44.72], [-2.03, 7.07, 44.78], [-2.03, 7.07, 42.53], [-2.58, 4.86, 42.53], [-2.58, 4.86, 40.26], [-2.03, 7.06, 40.32], [-2.06, 7.09, 38.1], [-2.58, 4.88, 38.03], [-2.6, 4.91, 35.95], [-2.05, 7.07, 35.82], [-3.14, 2.66, 46.83], [0.2, 6.63, 47.03], [0.2, 6.63, 44.72], [-3.14, 2.65, 44.78], [-3.14, 2.65, 42.53], [0.2, 6.63, 42.53], [0.19, 6.62, 40.26], [-3.14, 2.65, 40.31], [-3.13, 2.68, 38.09], [0.19, 6.62, 38.04], [0.18, 6.65, 36.0], [-3.12, 2.65, 35.84], [-3.69, 9.72, 46.83], [-4.25, 7.51, 47.03], [-4.25, 7.51, 44.72], [-3.69, 9.72, 44.78], [-3.7, 9.71, 42.53], [-4.25, 7.51, 42.53], [-4.25, 7.52, 40.26], [-3.69, 9.72, 40.32], [-3.67, 9.71, 38.1], [-4.27, 7.51, 38.04], [-4.26, 7.57, 35.92], [-3.65, 9.74, 35.85], [-4.81, 5.3, 46.83], [-1.47, 9.27, 47.03], [-1.47, 9.27, 44.72], [-4.81, 5.3, 44.78], [-4.81, 5.3, 42.53], [-1.47, 9.27, 42.53], [-1.47, 9.27, 40.27], [-4.81, 5.3, 40.29], [-4.81, 5.29, 38.07], [-1.46, 9.27, 38.05], [-1.48, 9.2, 35.92], [-4.8, 5.33, 35.78]], "relaxed_positions_A": [[-4.86, 5.33, 6.73], [-0.97, 7.44, 7.42], [-2.92, 8.42, 7.9], [-2.92, 10.94, 8.43], [-0.98, 7.65, 10.41], [-4.86, 3.98, 10.88], [-2.92, 10.84, 11.94], [-2.92, 6.93, 12.06], [-2.92, 10.02, 14.07], [-2.92, 7.75, 14.19], [-0.97, 7.03, 15.24], [-4.86, 4.52, 15.77], [-2.92, 7.84, 17.55], [-2.92, 11.5, 18.08], [-4.86, 4.61, 19.13], [-0.97, 8.51, 19.25], [-4.86, 5.42, 21.27], [-0.97, 7.7, 21.38], [-2.92, 8.41, 22.43], [-2.92, 10.93, 22.96], [-0.97, 7.61, 24.74], [-4.86, 3.94, 25.28], [-2.92, 10.84, 26.33], [-2.92, 6.93, 26.44], [-2.92, 10.02, 28.46], [-2.92, 7.75, 28.57], [-0.97, 7.01, 29.56], [-4.87, 4.5, 30.14], [-2.91, 7.85, 31.83], [-6.88, 5.49, 32.81], [-4.8, 5.06, 33.88], [-1.04, 8.89, 33.32], [2.92, 5.33, 6.73], [-4.86, 7.44, 7.42], [0.98, 2.24, 7.9], [0.97, 4.76, 8.43], [-4.87, 7.65, 10.41], [-4.86, 10.16, 10.88], [0.97, 4.66, 11.94], [-6.81, 6.93, 12.06], [0.97, 3.84, 14.07], [0.97, 1.57, 14.19], [-4.86, 7.03, 15.24], [-4.86, 10.7, 15.77], [0.97, 1.66, 17.55], [0.97, 5.32, 18.08], [-4.86, 10.79, 19.13], [-4.86, 8.51, 19.25], [2.92, 5.42, 21.27], [-4.86, 7.7, 21.38], [0.97, 2.24, 22.43], [0.97, 4.75, 22.96], [-4.86, 7.61, 24.74], [-4.86, 10.12, 25.28], [0.97, 4.66, 26.33], [-6.81, 6.93, 26.44], [0.97, 3.84, 28.46], [0.97, 1.57, 28.57], [-4.87, 6.99, 29.54], [-4.89, 10.7, 30.19], [-6.68, 7.87, 31.82], [1.0, 5.46, 32.49], [2.78, 5.81, 33.92], [-4.79, 8.56, 33.48], [-0.97, 5.33, 6.73], [-0.97, 1.26, 7.42], [0.98, 8.42, 7.9], [-2.92, 4.76, 8.43], [-0.98, 1.47, 10.41], [-0.97, 3.98, 10.88], [-2.92, 4.66, 11.94], [0.97, 6.93, 12.06], [-2.92, 3.84, 14.07], [0.97, 7.75, 14.19], [-0.97, 0.85, 15.24], [-0.97, 4.52, 15.77], [0.97, 7.84, 17.55], [-2.92, 5.32, 18.08], [-0.97, 4.61, 19.13], [-0.97, 2.34, 19.25], [-0.97, 5.42, 21.27], [-0.97, 1.52, 21.38], [0.97, 8.41, 22.43], [-2.92, 4.75, 22.96], [-0.97, 1.43, 24.74], [-0.97, 3.94, 25.28], [-2.92, 4.66, 26.33], [0.97, 6.93, 26.44], [-2.92, 3.84, 28.46], [0.97, 7.75, 28.57], [-0.97, 0.85, 29.61], [-0.97, 4.5, 30.19], [0.93, 7.97, 31.71], [-2.78, 5.4, 32.74], [-0.72, 4.73, 33.85], [-0.95, 2.44, 33.31], [-6.47, 7.94, 46.83], [-7.03, 5.73, 47.04], [-7.03, 5.73, 44.72], [-6.47, 7.94, 44.78], [-6.47, 7.94, 42.53], [-7.03, 5.73, 42.53], [-7.03, 5.74, 40.29], [-6.47, 7.94, 40.33], [-6.48, 7.9, 38.11], [-7.03, 5.72, 38.05], [-6.99, 5.71, 35.93], [-6.5, 7.94, 35.88], [-0.35, 4.41, 46.83], [-0.91, 2.2, 47.04], [-0.91, 2.2, 44.72], [-0.35, 4.41, 44.78], [-0.36, 4.41, 42.53], [-0.91, 2.2, 42.53], [-0.91, 2.2, 40.29], [-0.36, 4.41, 40.32], [-0.37, 4.36, 38.1], [-0.91, 2.2, 38.08], [-0.92, 2.2, 35.93], [-0.35, 4.43, 35.8], [2.43, 6.18, 46.83], [1.87, 3.97, 47.04], [1.87, 3.97, 44.72], [2.43, 6.17, 44.78], [2.42, 6.17, 42.53], [1.87, 3.97, 42.53], [1.86, 3.96, 40.28], [2.42, 6.17, 40.32], [2.45, 6.22, 38.09], [1.87, 3.97, 38.06], [1.87, 3.93, 36.0], [2.41, 6.16, 35.81], [-2.02, 7.06, 46.83], [-2.58, 4.85, 47.04], [-2.58, 4.85, 44.72], [-2.02, 7.06, 44.78], [-2.02, 7.06, 42.53], [-2.58, 4.85, 42.53], [-2.58, 4.85, 40.29], [-2.03, 7.06, 40.33], [-2.04, 7.05, 38.12], [-2.58, 4.86, 38.05], [-2.6, 4.9, 35.96], [-2.04, 7.06, 35.86], [-3.13, 2.65, 46.83], [0.2, 6.61, 47.04], [0.2, 6.62, 44.72], [-3.13, 2.64, 44.78], [-3.14, 2.64, 42.53], [0.2, 6.62, 42.53], [0.21, 6.62, 40.28], [-3.14, 2.64, 40.33], [-3.13, 2.67, 38.11], [0.2, 6.61, 38.05], [0.18, 6.62, 36.0], [-3.13, 2.62, 35.89], [-3.69, 9.71, 46.83], [-4.25, 7.5, 47.04], [-4.25, 7.5, 44.72], [-3.69, 9.7, 44.78], [-3.69, 9.7, 42.53], [-4.25, 7.5, 42.53], [-4.25, 7.5, 40.29], [-3.69, 9.71, 40.34], [-3.67, 9.72, 38.12], [-4.25, 7.5, 38.07], [-4.24, 7.55, 35.95], [-3.66, 9.71, 35.9], [-4.8, 5.29, 46.83], [-1.47, 9.26, 47.04], [-1.47, 9.26, 44.72], [-4.8, 5.29, 44.78], [-4.8, 5.29, 42.53], [-1.47, 9.26, 42.53], [-1.46, 9.26, 40.29], [-4.8, 5.29, 40.32], [-4.81, 5.29, 38.1], [-1.47, 9.26, 38.08], [-1.48, 9.19, 35.94], [-4.8, 5.3, 35.84]], "largest_force_eV_per_A": 0.057}, "notes_on_the_results": {"warnings": ["The Fermi level has reached r²SCAN's own conduction band, whose carriers hold it back, so the barriers are less sure. The edges are read just behind the relaxed atoms.", "The joined cell has rearranged, moving an atom of Cu in BiCuS₂ by 1.3 Å, and another search could end elsewhere.", "The crystals have begun to react or mix, and the values include that. These atoms have lost at least half of their shortest bonds to their own crystal, and are bonded to the other: 1 S of BiCuS₂ (from Cu to Nb).", "The comparison with measurements had no search of the whole zone, and took every spin–orbit shift from r²SCAN, so it doesn't test how the edges of BiCuS₂ are found here."], "why_null": "Values of electron_barrier_eV, hole_barrier_eV and interface_dipole_eV that aren't known to be sound are left out."}, "run_times": ["structure search with the learned potential PET-MAD and D3 (180 atoms): 182 s on 16 vCPUs (Intel Xeon).", "r²SCAN+rVV10 potentials and edges of a bulk crystal in our DFT code (16 atoms): 9 s on 16 vCPUs (AMD EPYC).", "HSE06 band edges of a bulk crystal in our DFT code (16 atoms): 8 s on 60 vCPUs (AMD EPYC).", "r²SCAN+rVV10 relaxation of a slab in our DFT code, 3 runs (84 to 180 atoms): 99 to 484 s each on 16 vCPUs (AMD EPYC, Intel Xeon).", "r²SCAN+rVV10 single point of a slab in our DFT code (180 atoms): 756 s on 60 vCPUs (Intel Xeon).", "r²SCAN+rVV10 single point of a slab in our DFT code, 2 runs (84 to 96 atoms): 153 to 181 s each on 16 vCPUs (AMD EPYC, Intel Xeon).", "HSE06 band edges of BiCuS₂, at listed points and over the zone, in our DFT code (16 atoms): 25 s on 16 vCPUs (AMD EPYC).", "HSE06 band edges of BiCuS₂ over the zone, without and with spin–orbit coupling, each started from r²SCAN, in our DFT code (16 atoms): 782 s on 16 vCPUs (Intel Xeon)."]}